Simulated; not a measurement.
{"material": "P-3m1 MgAl₂C₂(10-11) on Pna2₁ MgSiN₂(100)", "family": "junctions of semiconductors and insulators", "design": {"substrate": "MgSiN2", "film": "MgAl2C2", "fit": 1}, "method": "One abrupt interface between two stoichiometric slabs in vacuum, at 0 K, with the film strained to the substrate. Indices are on the axes of each space group's standard setting. Each crystal was relaxed beforehand in r²SCAN+rVV10 in VASP. The learned potential PET-MAD ranked its faces and endings, and with D3 chose the arrangement, and but for magnetic metals and some other magnets set the film's thinning and inner displacements and each slab's far face, which DFT holds as they are. r²SCAN+rVV10 in our DFT code (PAW, 480 eV, dipole correction) relaxed up to 6 Å on each side of the interface, and the same atoms of each slab alone, for up to three pairs of endings. The values are those of the pair with the highest work of separation less the cost of its two cuts, which is the potential's less what the bare slabs gain in DFT. Band edges are those of the unstrained bulk crystals in HSE06, plus any spin–orbit shift from r²SCAN in VASP, lined up by the atoms' potentials in each slab's middle, and followed to the interface along any field there.", "check_against_measurements": {"summary": "The valence offsets were compared with published measurements on 103 pairs, whatever face was measured, and the conduction offsets on 40, many of them derived from measured gaps. They were 0.91 and 0.93 eV off (root mean square). Half of the valence offsets were within 0.38 eV, but 19 missed by over 1 eV, and the worst by 3.9 eV. Sorted afterwards, those with a face that is said to be made neutral by a partly filled plane, or with a warning of a field, did no better than predicting no change, and those with a gap of over 6 eV were about 1.2 eV off. The work and the dipole are unchecked. About a fifth of the library was added after this comparison: most of its magnets, ordered alloys and semimetals, every crystal of over 24 atoms, and those with Pr, Nd or a noble gas.", "properties": {"valence offset": {"bar": "missed, with a mean error in a change of 0.92 eV, against a bar of 0.35 and 1.76 for predicting no change", "least_change_taken_as_resolved": "0.95 eV"}, "conduction offset": {"bar": "missed, with a mean error in a change of 0.70 eV, against a bar of 0.35 and 1.42 for predicting no change", "least_change_taken_as_resolved": "0.95 eV"}}}, "warnings": ["Nothing tests how far the two crystals would react in time, or whether this interface could be grown. Other faces, endings or oxygen contents can give very different values."], "caution": "Some of these results are doubtful; see the notes after them.", "substrate": {"formula": "MgSiN2", "space_group": "Pna2_1", "lattice_lengths_A": [5.261, 6.445, 4.974], "face": "(100)", "cells_in_the_ending": 1, "outer_planes_before_relaxing": "MgSiN, N at 0.3 Å, MgSiN at 0.9 Å, N at 1.1 Å", "on_the_relaxed_bare_face": "each element's outermost atom lies at a depth of 0.0 Å for N, 0.0 Å for Mg and 0.6 Å for Si", "hse06_gap_eV": 5.59, "r2scan_rvv10_gap_without_spin_orbit_coupling_eV": 4.77, "spin_orbit_coupling_included": false, "bare_ionisation_energy_eV": 6.37, "bare_electron_affinity_eV": 0.78}, "film": {"formula": "MgAl2C2", "space_group": "P-3m1", "lattice_lengths_A": [3.366, 3.366, 5.76], "face": "(10-11)", "cells_in_the_ending": 1, "outer_planes_before_relaxing": "Al, MgC at 0.7 Å, C at 1.0 Å, Al at 1.6 Å", "on_the_relaxed_bare_face": "each element's outermost atom lies at a depth of 0.0 Å for Al, 0.5 Å for C and 0.6 Å for Mg", "note": "The lattice lengths are the unstrained crystal's, and the bare levels the strained film's.", "hse06_gap_eV": 2.53, "r2scan_rvv10_gap_without_spin_orbit_coupling_eV": 2.13, "spin_orbit_coupling_included": false, "bare_ionisation_energy_eV": 4.03, "bare_electron_affinity_eV": 1.5}, "fit": "3 cells of MgAl₂C₂(10-11) on 2 of MgSiN₂(100), with [01-1-1] along [01-1], in 64.1 Å² and 217 atoms; the film is strained by −0.2% and −1.5% in the plane and +1.0% along its normal", "values": {"valence_offset_eV": 1.6, "conduction_offset_eV": -1.46, "work_of_separation_J_per_m2": 1.61, "shortest_distance_across_A": 1.92, "interface_dipole_eV": -0.74, "alignment": "straddling (type I), with the lower conduction edge in MgAl₂C₂ and the higher valence edge in MgAl₂C₂"}, "standard_errors": {}, "definitions": {"valence_offset_eV": "The film's valence edge less the substrate's.", "conduction_offset_eV": "The film's conduction edge less the substrate's.", "work_of_separation_J_per_m2": "The energy to part the interface into two relaxed slabs, with the film still strained.", "shortest_distance_across_A": "The shortest distance between an atom of the substrate and one of the film.", "interface_dipole_eV": "How far joining raises the film's levels against the substrate's, from where a common vacuum level puts them."}, "search": ["the learned potential PET-MAD, with D3's dispersion, relaxed 32 placings, and has a work of separation of 1.72 J/m² for this one", "MgSiN₂ ends, before relaxing and in one cell of its face, in MgSiN, N at 0.3 Å, MgSiN at 0.9 Å, N at 1.1 Å", "MgAl₂C₂ ends, before relaxing and in one cell of its face, in Al, MgC at 0.7 Å, C at 1.0 Å, Al at 1.6 Å"], "other_endings": [], "bonding": "shortest distance across 1.92 Å (C–Si, the film's atom first); contacts within 1.17 times their covalent radii and 0.7 Å of both atoms' shortest: C–Si 1.6 per nm² at 1.92 Å, Al–N 3.1 per nm² at 1.92–1.98 Å, Mg–N 3.1 per nm² at 2.05–2.12 Å, Al–Si 3.1 per nm² at 2.46–2.53 Å, Mg–Mg 1.6 per nm² at 3.11 Å", "structure": {"cell_A": [[4.974, 6.445, 0.0], [-4.974, 6.445, 0.0], [0.0, 0.0, 50.4]], "symbols": "N Mg Si N N Si Mg N N Mg Si N N Si Mg N N Mg Si N N Si Mg N N Mg Si N N Si Mg N N Mg Si N N Si Mg N N Mg Si N N Si Mg N N Mg Si N N Si Mg N N Mg Si N N Si Mg N N Mg Si N N Si Mg N N Mg Si N N Si Mg N N Mg Si N N Si Mg N N Mg Si N N Si Mg N N Mg Si N N Si Mg N N Mg Si N N Si Mg N Al C Mg C Al Al C Mg C Al Al C Mg C Al Al C Mg C Al Al C Mg C Al Al C Mg C Al Al C Mg C Al Al C Mg C Al Al C Mg C Al Al C Mg C Al Al C Mg C Al Al C Mg C Al Al C Mg C Al Al C Mg C Al Al C Mg C Al Al C Mg C Al Al C Mg C Al Al C Mg C Al Al C Mg C Al Al C Mg C Al Al C Mg C Al", "substrate_atoms": 112, "positions_from_the_learned_potential_A": [[0.39, 5.49, 7.18], [2.4, 5.61, 7.23], [-2.66, 8.91, 7.74], [0.69, 2.6, 7.53], [-1.78, 10.3, 7.97], [-0.02, 10.56, 8.03], [-0.0, 7.2, 8.08], [-2.09, 7.42, 8.28], [0.36, 4.2, 9.8], [2.49, 4.06, 9.98], [-2.57, 7.23, 10.01], [-4.28, 7.06, 10.09], [3.19, 5.84, 10.62], [-0.05, 12.07, 10.72], [-0.0, 8.87, 10.78], [-2.11, 8.66, 10.91], [0.38, 5.44, 12.41], [2.48, 5.65, 12.54], [-2.55, 8.86, 12.61], [0.69, 2.61, 12.72], [-1.79, 10.28, 13.24], [-0.06, 10.48, 13.35], [-0.0, 7.24, 13.42], [-2.1, 7.45, 13.55], [0.38, 4.22, 15.04], [2.48, 4.01, 15.17], [-2.55, 7.25, 15.24], [-4.28, 7.06, 15.35], [3.18, 5.83, 15.87], [-0.06, 12.08, 15.98], [-0.0, 8.88, 16.05], [-2.1, 8.67, 16.18], [0.38, 5.44, 17.67], [2.48, 5.65, 17.8], [-2.55, 8.86, 17.87], [0.69, 2.61, 17.98], [-1.79, 10.28, 18.5], [-0.06, 10.48, 18.61], [-0.0, 7.24, 18.68], [-2.1, 7.45, 18.81], [0.38, 4.22, 20.28], [2.47, 4.01, 20.42], [-2.55, 7.25, 20.52], [-4.28, 7.06, 20.6], [3.18, 5.82, 21.1], [-0.07, 12.1, 21.21], [-0.05, 8.86, 21.26], [-2.15, 8.68, 21.46], [0.44, 5.35, 22.84], [2.49, 5.61, 23.03], [-2.49, 8.7, 23.23], [0.73, 2.5, 23.38], [-1.85, 10.23, 23.88], [-0.09, 10.46, 23.78], [0.24, 7.19, 23.94], [-1.84, 7.35, 24.03], [0.39, 11.93, 7.18], [-2.57, 5.61, 7.23], [2.31, 8.91, 7.74], [0.69, 9.04, 7.53], [-1.78, 3.86, 7.97], [-0.02, 4.11, 8.03], [-0.0, 0.76, 8.08], [2.89, 7.42, 8.28], [0.36, 10.65, 9.8], [-2.49, 4.06, 9.98], [2.41, 7.23, 10.01], [0.7, 7.06, 10.09], [-1.78, 5.84, 10.62], [-0.05, 5.63, 10.72], [-0.0, 2.42, 10.78], [2.87, 8.66, 10.91], [0.38, 11.89, 12.41], [-2.49, 5.65, 12.54], [2.42, 8.86, 12.61], [0.69, 9.05, 12.72], [-1.79, 3.84, 13.24], [-0.06, 4.03, 13.35], [-0.0, 0.79, 13.42], [2.87, 7.45, 13.55], [0.38, 10.67, 15.04], [-2.49, 4.01, 15.17], [2.42, 7.25, 15.24], [0.69, 7.06, 15.35], [-1.79, 5.83, 15.87], [-0.06, 5.64, 15.98], [-0.0, 2.43, 16.05], [2.87, 8.67, 16.18], [0.38, 11.89, 17.67], [-2.49, 5.65, 17.8], [2.42, 8.86, 17.87], [0.69, 9.05, 17.98], [-1.79, 3.84, 18.5], [-0.06, 4.03, 18.61], [-0.0, 0.79, 18.68], [2.87, 7.45, 18.81], [0.38, 10.67, 20.3], [-2.48, 4.0, 20.44], [2.43, 7.27, 20.51], [0.7, 7.06, 20.61], [-1.8, 5.82, 21.14], [-0.07, 5.62, 21.21], [0.07, 2.43, 21.36], [2.92, 8.68, 21.47], [0.31, 11.95, 22.93], [-2.47, 5.64, 23.16], [2.41, 8.83, 23.16], [0.69, 9.1, 23.13], [-1.71, 3.77, 23.88], [0.06, 4.04, 23.89], [-0.28, 0.82, 23.97], [2.62, 7.37, 24.05], [-1.25, 4.69, 43.22], [0.41, 3.77, 42.76], [-1.25, 1.84, 42.67], [-1.25, 6.57, 42.42], [0.41, 5.8, 41.68], [0.41, 3.32, 40.8], [-1.25, 2.47, 40.09], [0.41, 0.65, 39.9], [0.41, 5.3, 39.75], [-1.25, 4.42, 39.11], [-1.25, 2.02, 38.13], [0.41, 1.15, 37.45], [0.41, 5.79, 37.3], [-1.25, 3.99, 37.15], [0.41, 3.12, 36.48], [0.41, 0.71, 35.51], [0.41, 6.28, 34.83], [-1.25, 4.48, 34.67], [0.41, 2.68, 34.53], [-1.25, 1.81, 33.85], [0.41, 5.84, 32.88], [-1.25, 4.97, 32.2], [0.41, 3.16, 32.05], [3.73, 7.81, 31.9], [-1.25, 6.96, 31.22], [-1.24, 4.54, 30.23], [0.41, 3.77, 29.41], [-1.2, 1.89, 29.31], [-1.24, 6.48, 29.32], [0.4, 5.71, 28.6], [0.42, 3.26, 27.34], [-1.25, 2.31, 26.98], [-1.75, 7.18, 26.07], [0.42, 4.68, 25.67], [-1.51, 4.03, 25.79], [2.07, 4.69, 43.22], [-1.25, 10.22, 42.76], [-2.9, 8.28, 42.67], [2.07, 6.57, 42.42], [3.73, 5.8, 41.68], [-1.25, 9.76, 40.8], [-2.9, 8.91, 40.09], [-1.25, 7.1, 39.9], [3.73, 5.3, 39.75], [2.07, 4.42, 39.11], [-2.9, 8.47, 38.13], [-1.25, 7.6, 37.45], [3.73, 5.79, 37.3], [2.07, 3.99, 37.15], [-1.25, 9.57, 36.48], [-1.25, 7.15, 35.51], [3.73, 6.28, 34.83], [2.07, 4.48, 34.67], [-1.25, 9.12, 34.53], [-2.9, 8.25, 33.85], [3.73, 5.84, 32.88], [2.07, 4.97, 32.2], [-1.25, 9.61, 32.05], [-2.9, 7.81, 31.9], [2.07, 6.96, 31.21], [2.07, 4.54, 30.22], [-1.25, 10.09, 29.6], [-2.93, 8.35, 29.3], [2.06, 6.48, 29.31], [3.66, 5.63, 28.55], [-1.23, 9.55, 27.63], [-2.9, 8.78, 26.98], [2.37, 7.2, 26.15], [3.7, 5.16, 26.66], [2.34, 4.04, 25.69], [0.41, 11.14, 43.22], [-2.9, 3.77, 42.76], [0.41, 8.28, 42.67], [-4.56, 6.57, 42.42], [-2.9, 5.8, 41.68], [2.07, 9.76, 40.8], [0.41, 8.91, 40.09], [2.07, 7.1, 39.9], [-2.9, 5.3, 39.75], [0.41, 10.87, 39.11], [0.41, 8.47, 38.13], [2.07, 7.6, 37.45], [-2.9, 5.79, 37.3], [0.41, 10.43, 37.15], [2.07, 9.57, 36.48], [2.07, 7.15, 35.51], [-2.9, 6.28, 34.83], [0.41, 10.92, 34.67], [2.07, 9.12, 34.53], [0.41, 8.25, 33.85], [-2.9, 5.84, 32.88], [0.41, 11.41, 32.2], [2.07, 9.61, 32.05], [0.41, 7.81, 31.9], [-4.56, 6.94, 31.19], [0.41, 10.97, 30.23], [2.08, 10.09, 29.62], [0.4, 8.3, 29.39], [-4.56, 6.48, 29.26], [-2.85, 5.63, 28.55], [2.06, 9.55, 27.67], [0.43, 8.75, 26.94], [0.4, 0.61, 27.0], [-2.88, 5.14, 26.67], [0.43, 10.72, 26.09]], "relaxed_positions_A": [[0.39, 5.49, 7.18], [2.4, 5.61, 7.23], [-2.66, 8.91, 7.74], [0.69, 2.6, 7.53], [-1.78, 10.3, 7.97], [-0.02, 10.56, 8.03], [-0.0, 7.2, 8.08], [-2.09, 7.42, 8.28], [0.36, 4.2, 9.8], [2.49, 4.06, 9.98], [-2.57, 7.23, 10.01], [-4.28, 7.06, 10.09], [3.19, 5.84, 10.62], [-0.05, 12.07, 10.72], [-0.0, 8.87, 10.78], [-2.11, 8.66, 10.91], [0.38, 5.44, 12.41], [2.48, 5.65, 12.54], [-2.55, 8.86, 12.61], [0.69, 2.61, 12.72], [-1.79, 10.28, 13.24], [-0.06, 10.48, 13.35], [-0.0, 7.24, 13.42], [-2.1, 7.45, 13.55], [0.38, 4.22, 15.04], [2.48, 4.01, 15.17], [-2.55, 7.25, 15.24], [-4.28, 7.06, 15.35], [3.18, 5.83, 15.87], [-0.06, 12.08, 15.98], [-0.0, 8.88, 16.05], [-2.1, 8.67, 16.18], [0.38, 5.44, 17.67], [2.48, 5.65, 17.8], [-2.55, 8.86, 17.87], [0.69, 2.61, 17.98], [-1.79, 10.28, 18.5], [-0.06, 10.48, 18.61], [-0.0, 7.24, 18.68], [-2.1, 7.45, 18.81], [0.38, 4.22, 20.28], [2.47, 4.01, 20.42], [-2.55, 7.25, 20.52], [-4.28, 7.06, 20.62], [3.19, 5.82, 21.11], [-0.07, 12.09, 21.22], [-0.05, 8.85, 21.27], [-2.14, 8.68, 21.46], [0.44, 5.36, 22.84], [2.48, 5.61, 23.04], [-2.49, 8.69, 23.22], [0.73, 2.51, 23.37], [-1.86, 10.23, 23.89], [-0.14, 10.45, 23.75], [0.23, 7.17, 23.97], [-1.85, 7.35, 24.03], [0.39, 11.93, 7.18], [-2.57, 5.61, 7.23], [2.31, 8.91, 7.74], [0.69, 9.04, 7.53], [-1.78, 3.86, 7.97], [-0.02, 4.11, 8.03], [-0.0, 0.76, 8.08], [2.89, 7.42, 8.28], [0.36, 10.65, 9.8], [-2.49, 4.06, 9.98], [2.41, 7.23, 10.01], [0.7, 7.06, 10.09], [-1.78, 5.84, 10.62], [-0.05, 5.63, 10.72], [-0.0, 2.42, 10.78], [2.87, 8.66, 10.91], [0.38, 11.89, 12.41], [-2.49, 5.65, 12.54], [2.42, 8.86, 12.61], [0.69, 9.05, 12.72], [-1.79, 3.84, 13.24], [-0.06, 4.03, 13.35], [-0.0, 0.79, 13.42], [2.87, 7.45, 13.55], [0.38, 10.67, 15.04], [-2.49, 4.01, 15.17], [2.42, 7.25, 15.24], [0.69, 7.06, 15.35], [-1.79, 5.83, 15.87], [-0.06, 5.64, 15.98], [-0.0, 2.43, 16.05], [2.87, 8.67, 16.18], [0.38, 11.89, 17.67], [-2.49, 5.65, 17.8], [2.42, 8.86, 17.87], [0.69, 9.05, 17.98], [-1.79, 3.84, 18.5], [-0.06, 4.03, 18.61], [-0.0, 0.79, 18.68], [2.87, 7.45, 18.81], [0.38, 10.67, 20.31], [-2.48, 4.01, 20.44], [2.43, 7.27, 20.51], [0.7, 7.06, 20.61], [-1.8, 5.82, 21.15], [-0.07, 5.62, 21.21], [0.06, 2.44, 21.37], [2.91, 8.68, 21.47], [0.32, 11.93, 22.97], [-2.46, 5.63, 23.16], [2.41, 8.83, 23.17], [0.68, 9.1, 23.17], [-1.71, 3.77, 23.89], [0.06, 4.04, 23.88], [-0.27, 0.82, 23.99], [2.62, 7.37, 24.06], [-1.25, 4.72, 43.23], [0.41, 3.8, 42.77], [-1.24, 1.87, 42.67], [-1.25, 6.6, 42.43], [0.41, 5.83, 41.69], [0.41, 3.35, 40.81], [-1.25, 2.5, 40.1], [0.41, 0.68, 39.9], [0.41, 5.33, 39.76], [-1.24, 4.45, 39.11], [-1.25, 2.05, 38.14], [0.41, 1.18, 37.46], [0.41, 5.82, 37.31], [-1.24, 4.02, 37.16], [0.41, 3.15, 36.48], [0.41, 0.74, 35.51], [0.41, 6.31, 34.84], [-1.25, 4.51, 34.68], [0.41, 2.71, 34.54], [-1.24, 1.84, 33.86], [0.41, 5.87, 32.89], [-1.24, 5.0, 32.21], [0.41, 3.19, 32.06], [3.73, 7.84, 31.91], [-1.25, 6.98, 31.23], [-1.25, 4.57, 30.24], [0.41, 3.82, 29.41], [-1.2, 1.91, 29.35], [-1.25, 6.53, 29.32], [0.4, 5.76, 28.66], [0.42, 3.33, 27.36], [-1.24, 2.34, 26.99], [-1.8, 7.19, 26.07], [0.42, 4.69, 25.65], [-1.5, 4.04, 25.78], [2.07, 4.72, 43.23], [-1.25, 10.25, 42.77], [-2.9, 8.32, 42.67], [2.07, 6.6, 42.43], [3.73, 5.83, 41.69], [-1.25, 9.79, 40.81], [-2.9, 8.94, 40.1], [-1.25, 7.13, 39.9], [3.73, 5.33, 39.76], [2.07, 4.45, 39.11], [-2.9, 8.5, 38.14], [-1.24, 7.63, 37.46], [3.73, 5.82, 37.31], [2.07, 4.02, 37.16], [-1.24, 9.6, 36.48], [-1.25, 7.18, 35.51], [3.73, 6.31, 34.84], [2.07, 4.51, 34.68], [-1.24, 9.15, 34.54], [-2.9, 8.28, 33.86], [3.73, 5.87, 32.89], [2.07, 5.0, 32.21], [-1.25, 9.64, 32.06], [-2.9, 7.84, 31.91], [2.08, 6.98, 31.23], [2.07, 4.58, 30.23], [-1.24, 10.14, 29.58], [-2.93, 8.37, 29.33], [2.07, 6.52, 29.31], [3.68, 5.66, 28.55], [-1.26, 9.56, 27.63], [-2.92, 8.81, 26.97], [2.39, 7.23, 26.16], [3.69, 5.19, 26.63], [2.31, 4.04, 25.68], [0.41, 11.17, 43.23], [-2.9, 3.8, 42.77], [0.41, 8.32, 42.67], [-4.56, 6.6, 42.43], [-2.9, 5.83, 41.69], [2.07, 9.79, 40.81], [0.41, 8.94, 40.1], [2.07, 7.13, 39.9], [-2.9, 5.33, 39.76], [0.41, 10.9, 39.11], [0.41, 8.5, 38.14], [2.07, 7.63, 37.46], [-2.9, 5.82, 37.31], [0.41, 10.47, 37.16], [2.07, 9.6, 36.48], [2.07, 7.18, 35.51], [-2.9, 6.31, 34.84], [0.41, 10.95, 34.68], [2.07, 9.15, 34.54], [0.41, 8.28, 33.86], [-2.9, 5.87, 32.89], [0.41, 11.44, 32.21], [2.07, 9.64, 32.06], [0.41, 7.84, 31.91], [-4.56, 6.97, 31.21], [0.41, 11.02, 30.24], [2.07, 10.13, 29.61], [0.4, 8.35, 29.47], [-4.56, 6.51, 29.26], [-2.85, 5.67, 28.56], [2.09, 9.58, 27.68], [0.43, 8.83, 26.9], [0.4, 0.71, 27.02], [-2.86, 5.18, 26.66], [0.43, 10.79, 26.19]], "largest_force_eV_per_A": 0.064}, "notes_on_the_results": {"warnings": ["The joined cell has next to no gap in r²SCAN, so the offsets depend on how the states there are filled."]}, "run_times": ["structure search with the learned potential PET-MAD and D3 (217 atoms): 473 s on 16 vCPUs (AMD EPYC).", "r²SCAN+rVV10 potentials and edges of a bulk crystal in our DFT code, 2 runs (5 to 16 atoms): 4 to 6 s each on 16 vCPUs (AMD EPYC).", "HSE06 band edges of a bulk crystal in our DFT code, 2 runs (5 to 16 atoms): 6 to 16 s each on 16 vCPUs (AMD EPYC).", "r²SCAN+rVV10 relaxation of a slab in our DFT code, 3 runs (105 to 217 atoms): 47 to 434 s each on 16 vCPUs (Intel Xeon).", "r²SCAN+rVV10 single point of a slab in our DFT code, 3 runs (105 to 217 atoms): 62 to 316 s each on 16 vCPUs (Intel Xeon)."]}